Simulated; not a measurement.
{"formula": "Ba3LaIrO6", "space_group": "R-3c", "property": "orbital make-up of the electronic states", "method": {"name": "r²SCAN, with Löwdin's projections of the states", "program": "our DFT code", "known_error": "In our tests on 61 crystals, our DFT code and VASP agreed within 0.05 eV on a centre and 1 point on a share nine times in ten, but another choice of orbitals often changes a share by 10 to 60% of itself, and typically moves a centre by 0.1 eV, or by 0.3 for an early metal's d and 0.7 for a metal's p."}, "notes": ["Our DFT code projects the states on free atoms' orbitals, made orthogonal by Löwdin's method, and our own script averages over energy, so counts and shares are approximate.", "A shell's centre is the mean energy of the middle 80% of its filled states, over all its element's atoms, and its marks are the means around their 10% and 90% points. Its count includes its share of the bonds, so a formally empty shell has one too.", "What a shell has below the lowest energy that is counted, as in the 2s bands of N, O and F, is left out, so its count can be short.", "Energies are from the valence-band top, and states are counted down to −12 eV, or −17 for Ba 5p. A shell may have gaps between its marks, so its centre is a mean and needn't be a level. Weight in a distant band can pull a mark far out, and the centre too.", "The shares of the highest filled and the lowest empty state are means over any states that are degenerate with them. Those within 0.3 eV can differ, since a flatter band nearby can outweigh that state.", "The rest of the states lies in shells that aren't named, such as most elements' outer s, or in no orbital, as between the atoms. Most metals' empty p shells aren't projected on, so their neighbours' counts and shares take in part of that weight.", "The empty d shell of Ba is projected on for the shares, and not for the counts.", "The d shells of Ba and La are wide enough to take in part of the neighbours' states, so their weight in the filled states can be too high.", "The f shell of La is empty in the free atom, so its count is mixed in from other states, and its weight in the filled states depends much on the projection.", "r²SCAN puts the empty f levels of La too low, so their share of the lowest empty states can be too high.", "These states are calculated without spin–orbit coupling, which would split Ba 5p and Ir 5d.", "The remaining notes are on the crystal's structure and ground state.", "In our tests on compounds of Rh, Ir, Pd, Pt or Au with oxygen or a halogen, the gap in r²SCAN was typically 30 to 50% narrower than HSE06's, which may itself be too wide.", "With spin–orbit coupling a gap in r²SCAN is usually too narrow, so it needn't be nearer the real one than the gap without."], "values": {"filled_shells": {"Ba 5p": {"electrons_per_atom": 5.9, "centre_eV": -12.29, "lower_mark_eV": -12.7, "upper_mark_eV": -11.2}, "La 5d": {"electrons_per_atom": 1.3, "centre_eV": -3.6, "lower_mark_eV": -5.2, "upper_mark_eV": -1.7}, "La 4f": {"electrons_per_atom": 0.3, "centre_eV": -2.67, "lower_mark_eV": -4.5, "upper_mark_eV": -0.6}, "Ir 5d": {"electrons_per_atom": 7.1, "centre_eV": -2.45, "lower_mark_eV": -5.0, "upper_mark_eV": -0.2}, "O 2p": {"electrons_per_atom": 5.0, "centre_eV": -3.22, "lower_mark_eV": -5.0, "upper_mark_eV": -1.6}}, "shares_within_0.3_eV_of_the_valence_band_top_percent": {"Ir 5d": 60, "O 2p": 33, "Ba 5d": 3, "La 5d": 1, "the rest": 2}, "shares_within_0.3_eV_of_the_conduction_band_bottom_percent": {"Ba 5d": 51, "La 5d": 20, "O 2p": 10, "Ir 5d": 7, "La 4f": 4, "the rest": 7}, "shares_of_the_highest_filled_state_percent": {"Ir 5d": 58, "O 2p": 38, "Ba 5d": 1, "the rest": 3}, "shares_of_the_lowest_empty_state_percent": {"Ba 5d": 54, "La 5d": 24, "O 2p": 11, "La 4f": 5, "the rest": 6}}, "structure": {"cell": {"a": 10.362, "c": 11.957}, "sites": [["Ba", "18e", 0.3686, 0, 0.25], ["La", "6a", 0, 0, 0.25], ["Ir", "6b", 0, 0, 0], ["O", "36f", 0.0203, 0.174, 0.3932]], "relaxed_in": "r²SCAN", "starting_structure": "a guess, made by putting other elements into another crystal's structure, and relaxing or resizing it with learned potentials"}, "ground_state": {"method": "r²SCAN", "program": "our DFT code", "energy_above_hull_meV_per_atom": 0, "magnetic_order": "none"}, "notes_on_the_results": {"notes": ["The highest energy at which Ba 5p holds most of the states is −11.84 eV, and the next band begins 6.00 eV above that."]}, "run_times": {"this_property": ["Our DFT code, r²SCAN single point with density of states, 2 runs (22 atoms, 4×4×4 k-mesh, 8×8×8 k-mesh for the density of states): 31 to 35 s each on 16 vCPUs (AMD EPYC).", "Of these, the runs added for the analysis of the shells (methods run: r²SCAN) used 8.3 vCPU-minutes.", "Of these, the runs added for the analysis of the band edges (methods run: r²SCAN) used 9.3 vCPU-minutes.", "A calculation may also rest on runs that weren't added for it."]}}